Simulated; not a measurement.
{"series": "Reactions of Ir(acac)(cod) in the gas: abstraction at C–H", "what_changes": "the other molecule", "about": "These values are gathered from the members' own records, and the series may have further members that aren't given here. A pair of members is compared in the methods that have both. The methods disagree on it if two put it in opposite orders, each by more than any stated margin, and it's otherwise too close to tell if one is within that margin. Signs are counted likewise. A percentage is null where the mean size is within the margin. Agreement between methods doesn't show that they're right.", "quantities": [{"quantity": "the reaction's enthalpy at 298 K, in kJ/mol", "methods_and_checks": ["Single points in def2-TZVPD in PySCF, on ωB97X-D3(BJ) structures (or in a few cases ωB97X-V's) that the learned potential OrbMol-v2 proposed, with harmonic thermal terms. Each is one reaction of free molecules in the gas, which was listed by rule, and the pair may react faster in another way. Against measurements on small molecules, ωB97M-V missed three of our five marks. Its reaction enthalpies are off by 7 kJ/mol on average (8%) in 27 cases with no transition metal, which passed, and by 20 (24%) in 14 with one, which missed. Its 16 rates of abstraction are off threefold on average, which passed. Its 12 other rates are off twentyfold, and their changes between like cases by 106%, which missed. The worst are its only two of transition metals: Ti(NMe2)4 with NH3 is ten million times too slow, for no known reason, and Fe(CO)4 with H2, which changes spin, 20,000 times too fast. Its 20 activation energies are off by 7 kJ/mol (42%), which missed. In that order CCSD(T), which lacks that Ti case, is off by 6%, 16%, elevenfold, eightfold and 21%. Four more cases have no calculated rate. Nearly all the rates are of silanes and germanes, and none is of Mo, W, Ru, Rh or Ir, nor of an exchange between centres, a silylation, an addition to an oxo or a transfer of O."], "members": [{"member": "Ir(acac)(cod) + CH3 → Ir(CH3C(O)CHC(CH2)O)(cod) + CH4 (acac is acetylacetonate, C5H7O2) (cod is 1,5-cyclooctadiene, C8H12)", "ωB97M-V": -44.1, "PW6B95-D3(BJ)": -53.3, "PBE0-D3(BJ)": -48.2, "r²SCAN-D4": -50.3}, {"member": "Ir(acac)(cod) + CH3 → Ir(cyclo[CH2CH2CHCHCH2CHCHCH])(acac) + CH4 (acac is acetylacetonate, C5H7O2) (cod is 1,5-cyclooctadiene, C8H12)", "ωB97M-V": -57.0, "PW6B95-D3(BJ)": -66.2, "PBE0-D3(BJ)": -59.4, "r²SCAN-D4": -60.6}, {"member": "Ir(acac)(cod) + H → Ir(CH3C(O)CHC(CH2)O)(cod) + H2 (acac is acetylacetonate, C5H7O2) (cod is 1,5-cyclooctadiene, C8H12)", "ωB97M-V": -36.5, "PW6B95-D3(BJ)": -45.1, "PBE0-D3(BJ)": -37.1, "r²SCAN-D4": -59.1}, {"member": "Ir(acac)(cod) + H → Ir(cyclo[CH2CH2CHCHCH2CHCHCH])(acac) + H2 (acac is acetylacetonate, C5H7O2) (cod is 1,5-cyclooctadiene, C8H12)", "ωB97M-V": -49.4, "PW6B95-D3(BJ)": -58.0, "PBE0-D3(BJ)": -48.3, "r²SCAN-D4": -69.4}, {"member": "Ir(acac)(cod) + OH → Ir(CH3C(O)CHC(CH2)O)(cod) + H2O (acac is acetylacetonate, C5H7O2) (cod is 1,5-cyclooctadiene, C8H12)", "note": "Its own record has doubts.", "ωB97M-V": -94.9, "PW6B95-D3(BJ)": -100.5, "PBE0-D3(BJ)": -100.0, "r²SCAN-D4": -108.7}, {"member": "Ir(acac)(cod) + OH → Ir(cyclo[CH2CH2CHCHCH2CHCHCH])(acac) + H2O (acac is acetylacetonate, C5H7O2) (cod is 1,5-cyclooctadiene, C8H12)", "note": "Its own record has doubts.", "ωB97M-V": -107.9, "PW6B95-D3(BJ)": -113.4, "PBE0-D3(BJ)": -111.2, "r²SCAN-D4": -119.0}], "agreement": {"margin": 4.0, "all methods": {"on_each_member's_sign": {"agree": 6, "disagree": 0}, "on_each_pair's_order": {"agree": 11, "disagree": 2, "too_close_to_tell": 2}}, "PW6B95-D3(BJ) against ωB97M-V": {"on_each_member's_sign": {"agree": 6, "disagree": 0}, "on_each_pair's_order": {"agree": 15, "disagree": 0}, "mean_difference": -7.78, "mean_absolute_difference_as_percent_of_the_mean_size": 12.0, "mean_absolute_difference_in_changes_between_members_as_percent_of_their_mean_size": 5.7}, "PBE0-D3(BJ) against ωB97M-V": {"on_each_member's_sign": {"agree": 6, "disagree": 0}, "on_each_pair's_order": {"agree": 14, "disagree": 0, "too_close_to_tell": 1}, "mean_difference": -2.4, "mean_absolute_difference_as_percent_of_the_mean_size": 4.3, "mean_absolute_difference_in_changes_between_members_as_percent_of_their_mean_size": 8.2}, "r²SCAN-D4 against ωB97M-V": {"on_each_member's_sign": {"agree": 6, "disagree": 0}, "on_each_pair's_order": {"agree": 12, "disagree": 2, "too_close_to_tell": 1}, "mean_difference": -12.9, "mean_absolute_difference_as_percent_of_the_mean_size": 19.8, "mean_absolute_difference_in_changes_between_members_as_percent_of_their_mean_size": 26.9}}}, {"quantity": "the enthalpy of the fastest path's highest saddle over the free reactants at 298 K, in kJ/mol", "methods_and_checks": ["Single points in def2-TZVPD in PySCF, on ωB97X-D3(BJ) structures (or in a few cases ωB97X-V's) that the learned potential OrbMol-v2 proposed, with harmonic thermal terms. Each is one reaction of free molecules in the gas, which was listed by rule, and the pair may react faster in another way. Against measurements on small molecules, ωB97M-V missed three of our five marks. Its reaction enthalpies are off by 7 kJ/mol on average (8%) in 27 cases with no transition metal, which passed, and by 20 (24%) in 14 with one, which missed. Its 16 rates of abstraction are off threefold on average, which passed. Its 12 other rates are off twentyfold, and their changes between like cases by 106%, which missed. The worst are its only two of transition metals: Ti(NMe2)4 with NH3 is ten million times too slow, for no known reason, and Fe(CO)4 with H2, which changes spin, 20,000 times too fast. Its 20 activation energies are off by 7 kJ/mol (42%), which missed. In that order CCSD(T), which lacks that Ti case, is off by 6%, 16%, elevenfold, eightfold and 21%. Four more cases have no calculated rate. Nearly all the rates are of silanes and germanes, and none is of Mo, W, Ru, Rh or Ir, nor of an exchange between centres, a silylation, an addition to an oxo or a transfer of O."], "members": [{"member": "Ir(acac)(cod) + CH3 → Ir(CH3C(O)CHC(CH2)O)(cod) + CH4 (acac is acetylacetonate, C5H7O2) (cod is 1,5-cyclooctadiene, C8H12)", "ωB97M-V": 39.6, "PW6B95-D3(BJ)": 27.9, "PBE0-D3(BJ)": 22.7, "r²SCAN-D4": 20.9}, {"member": "Ir(acac)(cod) + CH3 → Ir(cyclo[CH2CH2CHCHCH2CHCHCH])(acac) + CH4 (acac is acetylacetonate, C5H7O2) (cod is 1,5-cyclooctadiene, C8H12)", "ωB97M-V": 36.0, "PW6B95-D3(BJ)": 24.1, "PBE0-D3(BJ)": 19.5, "r²SCAN-D4": 17.4}, {"member": "Ir(acac)(cod) + H → Ir(CH3C(O)CHC(CH2)O)(cod) + H2 (acac is acetylacetonate, C5H7O2) (cod is 1,5-cyclooctadiene, C8H12)", "ωB97M-V": 29.4, "PW6B95-D3(BJ)": 18.4, "PBE0-D3(BJ)": 14.4, "r²SCAN-D4": -3.6}, {"member": "Ir(acac)(cod) + H → Ir(cyclo[CH2CH2CHCHCH2CHCHCH])(acac) + H2 (acac is acetylacetonate, C5H7O2) (cod is 1,5-cyclooctadiene, C8H12)", "ωB97M-V": 17.0, "PW6B95-D3(BJ)": 6.2, "PBE0-D3(BJ)": 2.5, "r²SCAN-D4": -15.1}, {"member": "Ir(acac)(cod) + OH → Ir(CH3C(O)CHC(CH2)O)(cod) + H2O (acac is acetylacetonate, C5H7O2) (cod is 1,5-cyclooctadiene, C8H12)", "note": "Its own record has doubts.", "ωB97M-V": -33.0, "PW6B95-D3(BJ)": -24.5, "PBE0-D3(BJ)": -33.4, "r²SCAN-D4": -53.8}, {"member": "Ir(acac)(cod) + OH → Ir(cyclo[CH2CH2CHCHCH2CHCHCH])(acac) + H2O (acac is acetylacetonate, C5H7O2) (cod is 1,5-cyclooctadiene, C8H12)", "note": "Its own record has doubts.", "ωB97M-V": -16.3, "PW6B95-D3(BJ)": -26.2, "PBE0-D3(BJ)": -30.6, "r²SCAN-D4": -44.9}], "agreement": {"margin": 4.0, "all methods": {"on_each_member's_sign": {"agree": 4, "disagree": 1, "too_close_to_tell": 1}, "on_each_pair's_order": {"agree": 13, "disagree": 0, "too_close_to_tell": 2}}, "PW6B95-D3(BJ) against ωB97M-V": {"on_each_member's_sign": {"agree": 6, "disagree": 0}, "on_each_pair's_order": {"agree": 13, "disagree": 0, "too_close_to_tell": 2}, "mean_difference": -7.8, "mean_absolute_difference_as_percent_of_the_mean_size": 37.2, "mean_absolute_difference_in_changes_between_members_as_percent_of_their_mean_size": 20.2}, "PBE0-D3(BJ) against ωB97M-V": {"on_each_member's_sign": {"agree": 5, "disagree": 0, "too_close_to_tell": 1}, "on_each_pair's_order": {"agree": 13, "disagree": 0, "too_close_to_tell": 2}, "mean_difference": -12.9, "mean_absolute_difference_as_percent_of_the_mean_size": 45.3, "mean_absolute_difference_in_changes_between_members_as_percent_of_their_mean_size": 16.8}, "r²SCAN-D4 against ωB97M-V": {"on_each_member's_sign": {"agree": 4, "disagree": 1, "too_close_to_tell": 1}, "on_each_pair's_order": {"agree": 14, "disagree": 0, "too_close_to_tell": 1}, "mean_difference": -25.3, "mean_absolute_difference_as_percent_of_the_mean_size": 88.6, "mean_absolute_difference_in_changes_between_members_as_percent_of_their_mean_size": 22.5}}}]}